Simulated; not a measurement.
{"series": "C adsorbed at steps", "what_changes": "the surface and its step", "about": "These values are gathered from the members' own records, and the series may have further members that aren't given here. A pair of members is compared in the methods that have both. The methods disagree on it if two put it in opposite orders, each by more than any stated margin, and it's otherwise too close to tell if one is within that margin. Signs are counted likewise. A percentage is null where the mean size is within the margin. Agreement between methods doesn't show that they're right.", "quantities": [{"quantity": "the binding to the step, in eV", "methods_and_checks": [{"for": ["the A step (close-packed, with a square microfacet) on Ru(0001)", "the B step (close-packed, with a triangular microfacet) on Ir(111)", "the B step (close-packed, with a triangular microfacet) on Rh(111)", "the B step (close-packed, with a triangular microfacet) on Ru(0001)", "the step along [010] on TiN(100)", "the step along [1-11] on Mo(110)", "the step along [1-11] on NiAl(110)", "the step along [1-11] on RuAl(110)", "the step along [1-11] on W(110)"], "about": "Single points in VASP on PBEsol's structures, each stretched to the method's own bulk lattice, at 0 K and with no reconstruction. The method missed our check of whether guests gather at steps: r²SCAN+rVV10 matched 27 of 29 observations on our usual k-mesh, but so does always guessing steps. The cell's size is the largest numerical error that we found. In PBEsol tests of guests on Cu, Mo and Ru, terraces about 1.5 times as wide moved the binding by 0.01 to 0.12 eV, which is 5 to 40% of those over 0.1 eV."}, {"for": ["the B step (close-packed, with a triangular microfacet) on Al(111)"], "about": "Single points in VASP on PBEsol's structures, each stretched to the method's own bulk lattice, at 0 K and with no reconstruction. The k-mesh is about 1.7 times as dense each way as our usual one. The method missed our check of whether guests gather at steps: r²SCAN+rVV10 matched 27 of 29 observations on our usual k-mesh, but so does always guessing steps. The cell's size is the largest numerical error that we found. In PBEsol tests of guests on Cu, Mo and Ru, terraces about 1.5 times as wide moved the binding by 0.01 to 0.12 eV, which is 5 to 40% of those over 0.1 eV."}, {"for": ["the B step (close-packed, with a triangular microfacet) on fcc Co(111)"], "about": "Single points in VASP on PBEsol's structures, each stretched to the method's own bulk lattice, at 0 K and with no reconstruction. The method missed our check of whether guests gather at steps: r²SCAN+rVV10 matched 27 of 29 observations on our usual k-mesh, but so does always guessing steps. The cell's size is the largest numerical error that we found. In PBEsol tests of guests on Cu, Mo and Ru, terraces about 1.5 times as wide moved the binding by 0.01 to 0.12 eV, which is 5 to 40% of those over 0.1 eV. For cobalt, r²SCAN+rVV10 may be unreliable. Unlike PBEsol, RPBE and the LDA, it puts the fcc crystal below the hcp one in our runs, and its energies of steps on fcc Co(100) are 53 to 71% above PBEsol's."}], "members": [{"member": "the A step (close-packed, with a square microfacet) on Ru(0001)", "r²SCAN+rVV10": 0.07, "PBEsol": 0.17, "RPBE": 0.03}, {"member": "the B step (close-packed, with a triangular microfacet) on Al(111)", "note": "The binding is unusually sensitive to the k-mesh.", "r²SCAN+rVV10": 0.3, "PBEsol": 0.21, "RPBE": 0.2}, {"member": "the B step (close-packed, with a triangular microfacet) on Ir(111)", "r²SCAN+rVV10": 0.13, "PBEsol": 0.19, "RPBE": 0.07}, {"member": "the B step (close-packed, with a triangular microfacet) on Rh(111)", "note": "The single points leave forces of up to 0.45 eV/Å in RPBE, so relaxing further in that method would change the energy more than usual. This metal is nearly magnetic, and spin wasn't tried, so r²SCAN+rVV10's values may not be of its lowest state.", "r²SCAN+rVV10": 0.3, "PBEsol": 0.35, "RPBE": 0.26}, {"member": "the B step (close-packed, with a triangular microfacet) on Ru(0001)", "r²SCAN+rVV10": -0.28, "PBEsol": -0.18, "RPBE": -0.25}, {"member": "the B step (close-packed, with a triangular microfacet) on fcc Co(111)", "note": "The single points leave forces of up to 0.43 eV/Å in r²SCAN+rVV10 and 0.50 eV/Å in RPBE, so relaxing further in those methods would change the energy more than usual. ", "r²SCAN+rVV10": 0.61, "PBEsol": 0.5, "RPBE": 0.38}, {"member": "the step along [010] on TiN(100)", "note": "The single points leave forces of up to 0.62 eV/Å in r²SCAN+rVV10 and 0.87 eV/Å in RPBE, so relaxing further in those methods would change the energy more than usual. With the guest at its lowest site at the step, one of the host's atoms moves by 1.5 Å, so the surface is rearranging there, and a wider search might find a lower structure. ", "r²SCAN+rVV10": 1.1, "PBEsol": 1.23, "RPBE": 1.49}, {"member": "the step along [1-11] on Mo(110)", "r²SCAN+rVV10": -0.07, "PBEsol": -0.04, "RPBE": -0.08}, {"member": "the step along [1-11] on NiAl(110)", "r²SCAN+rVV10": -0.14, "PBEsol": -0.12, "RPBE": -0.09}, {"member": "the step along [1-11] on RuAl(110)", "note": "In r²SCAN+rVV10, spin lowered most clean stepped slabs of this surface. It wasn't tried here, so that method's values may not be of its lowest state.", "r²SCAN+rVV10": 0.62, "PBEsol": 0.63, "RPBE": 0.57}, {"member": "the step along [1-11] on W(110)", "r²SCAN+rVV10": -0.23, "PBEsol": -0.15, "RPBE": -0.23}], "agreement": {"margin": 0.05, "all methods": {"on_each_member's_sign": {"agree": 9, "disagree": 0, "too_close_to_tell": 2}, "on_each_pair's_order": {"agree": 47, "disagree": 0, "too_close_to_tell": 8}}, "PBEsol against r²SCAN+rVV10": {"on_each_member's_sign": {"agree": 10, "disagree": 0, "too_close_to_tell": 1}, "on_each_pair's_order": {"agree": 48, "disagree": 0, "too_close_to_tell": 7}, "mean_difference": 0.0345, "mean_absolute_difference_as_percent_of_the_mean_size": 20.3, "mean_absolute_difference_in_changes_between_members_as_percent_of_their_mean_size": 17.6}, "RPBE against r²SCAN+rVV10": {"on_each_member's_sign": {"agree": 10, "disagree": 0, "too_close_to_tell": 1}, "on_each_pair's_order": {"agree": 50, "disagree": 0, "too_close_to_tell": 5}, "mean_difference": -0.00545, "mean_absolute_difference_as_percent_of_the_mean_size": 26.0, "mean_absolute_difference_in_changes_between_members_as_percent_of_their_mean_size": 30.3}}}]}